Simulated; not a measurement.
{"material": "Fm-3m YSe(100) on P-4m2 AlInAs₂(001) [zincblende (100)]", "family": "metals on semiconductors and insulators", "design": {"substrate": "AlInAs2", "film": "YSe", "fit": 1}, "method": "One abrupt interface between two stoichiometric slabs in vacuum, at 0 K, with the film strained to the substrate. Indices are on the axes of each space group's standard setting. Each crystal was relaxed beforehand in r²SCAN+rVV10 in VASP. The learned potential PET-MAD ranked its faces and endings, and with D3 chose the arrangement, and but for magnetic metals and some other magnets set the film's thinning and inner displacements and each slab's far face, which DFT holds as they are. r²SCAN+rVV10 in our DFT code (PAW, 480 eV, dipole correction) relaxed up to 6 Å on each side of the interface, and the same atoms of each slab alone, for up to three pairs of endings. The values are those of the pair with the highest work of separation less the cost of its two cuts, which is the potential's less what the bare slabs gain in DFT. Band edges are those of the unstrained bulk crystals in HSE06, plus any spin–orbit shift from r²SCAN in VASP, lined up by the atoms' potentials in each slab's middle, and followed to the interface along any field there.", "check_against_measurements": {"summary": "The barriers were compared with published measurements on 249 pairs, whatever face was measured and with a pair's two barriers related by its measured gap, and were 0.45 eV off for electrons and 0.53 for holes (root mean square), with the largest misses on wide gaps. Their differences between two substrates under one metal beat predicting none, though for electrons only narrowly without the gaps of over 5 eV, but those between two metals on one substrate didn't: they were 0.44 eV off against 0.38, though 70% of those measured at 0.2 eV or more had the right sign. The works were compared with those of 62 pairs, mostly from liquid drops on ceramics or glass and then raised by 28% (the median by which the solid metals' calculated surface energies exceed their liquids' measured surface tensions), and were 0.76 J/m² too high on average, most of all on nitrides, SiC and diamond, and their differences were worse than predicting none (1.04 against 0.54 J/m²). The dipole is unchecked. Where two metals' barriers were calculated to differ by 0.65 eV or more, the measured difference was typically a third of that, so a ranking of metals is the calculation's, and may not hold in real contacts. The 25 electron barriers that were calculated at 0.6 eV or less, with 1.5 eV or more for holes, were 0.5 eV too low on average. About a fifth of the library was added after this comparison: most of its magnets, ordered alloys and semimetals, every crystal of over 24 atoms, and those with Pr, Nd or a noble gas. Eleven electron barriers with those metals, seven of them Cr's, were then 0.77 eV off, or 0.43 without Cr on BN, which was 2.2 eV too low. Three more were stopped unfinished.", "properties": {"electron barrier": {"bar": "missed, with an error in a change of substrate of 0.63 eV, against a bar of 0.40 and 1.31 for predicting no change", "least_change_taken_as_resolved": "0.65 eV"}, "hole barrier": {"bar": "missed, with an error in a change of substrate of 0.80 eV, against a bar of 0.40 and 1.71 for predicting no change", "least_change_taken_as_resolved": "0.8 eV"}}, "failed": {"a barrier's change between two metals on one substrate": "an error of 0.44 eV, against a bar of 0.40 and 0.38 for predicting no change", "work of separation": "an error in a change of 1.04 J/m², against a bar of 0.45 and 0.54 for predicting no change"}}, "warnings": ["Under this face, AlInAs₂'s ordered cell has planes with unlike shares of In and Al, where a random alloy's are alike. So its bare levels and the values belong to this ordering and ending, and needn't be the alloy's.", "AlInAs₂ is a small ordered cell, which stands for a crystal whose mixed atoms are usually disordered. Its gap and band edges may differ from a random one's by a few tenths of an eV.", "Nothing tests how far the two crystals would react in time, or whether this interface could be grown. Other faces, endings or oxygen contents can give very different values."], "caution": "Some of these results are doubtful; see the notes after them.", "substrate": {"formula": "AlInAs2", "space_group": "P-4m2", "lattice_lengths_A": [4.14, 4.14, 5.898], "face": "(001)", "cells_in_the_ending": 2, "outer_planes_before_relaxing": "In, As₂ at 1.6 Å, Al₂ at 2.9 Å", "on_the_relaxed_bare_face": "each element's outermost atom lies at a depth of 0.0 Å for In, 0.3 Å for As and 1.7 Å for Al", "hse06_gap_eV": 1.4, "r2scan_rvv10_gap_without_spin_orbit_coupling_eV": 1.22, "spin_orbit_coupling_included": true, "bare_ionisation_energy_eV": 4.91, "bare_electron_affinity_eV": 3.51}, "film": {"formula": "YSe", "space_group": "Fm-3m", "lattice_lengths_A": [5.742, 5.742, 5.742], "face": "(100)", "cells_in_the_ending": 1, "outer_planes_before_relaxing": "YSe, YSe at 2.9 Å", "on_the_relaxed_bare_face": "each element's outermost atom lies at a depth of 0.0 Å for Se and 0.4 Å for Y", "note": "The lattice lengths are the unstrained crystal's, and the bare levels the strained film's.", "bare_work_function_eV": 2.6}, "fit": "2 cells of YSe(100) on 2 of AlInAs₂(001), with [010] along [110], in 34.3 Å² and 52 atoms; the film is strained by +2.0% and +2.0% in the plane and −0.3% along its normal", "values": {"electron_barrier_eV": 0.2, "hole_barrier_eV": 1.2, "work_of_separation_J_per_m2": 1.17, "shortest_distance_across_A": 3.0, "interface_dipole_eV": -1.11}, "standard_errors": {}, "definitions": {"electron_barrier_eV": "The substrate's conduction edge less the Fermi level.", "hole_barrier_eV": "The Fermi level less the substrate's valence edge.", "work_of_separation_J_per_m2": "The energy to part the interface into two relaxed slabs, with the film still strained.", "shortest_distance_across_A": "The shortest distance between an atom of the substrate and one of the film.", "interface_dipole_eV": "How far joining raises the film's levels against the substrate's, from where a common vacuum level puts them."}, "search": ["the learned potential PET-MAD, with D3's dispersion, relaxed 32 placings, and has a work of separation of 1.16 J/m² for this one", "AlInAs₂(001) is made neutral by a partly filled outer plane, and ends, before relaxing and in 2 cells of its face, in In, As₂ at 1.6 Å, Al₂ at 2.9 Å", "YSe ends, before relaxing and in one cell of its face, in YSe, YSe at 2.9 Å", "AlInAs₂'s indices are on its ordered cell's axes, and its (001) is the (100) face of its parent zincblende"], "other_endings": [], "bonding": "shortest distance across 3.00 Å (Y–As, the film's atom first); contacts within 1.17 times their covalent radii and 0.7 Å of both atoms' shortest: Y–As 5.8 per nm² at 3.00–3.01 Å, Y–In 5.8 per nm² at 3.20 Å", "structure": {"cell_A": [[4.14, 4.14, 0.0], [-4.14, 4.14, 0.0], [0.0, 0.0, 50.4]], "symbols": "In As As Al Al As As In In As As Al Al As As In In As As Al Al As As In In As As Al Al As As In Y Se Y Se Y Se Y Se Y Se Y Se Y Se Y Se Y Se Y Se", "substrate_atoms": 32, "positions_from_the_learned_potential_A": [[-0.0, 0.01, 7.55], [0.0, 5.82, 7.75], [-0.0, 2.47, 7.75], [-2.07, 6.21, 9.17], [2.07, 6.21, 9.17], [2.09, 4.14, 10.55], [-2.09, 4.14, 10.55], [0.0, 0.0, 12.14], [0.0, 4.14, 12.14], [0.0, 6.21, 13.75], [0.0, 2.07, 13.75], [2.07, 2.07, 15.09], [2.07, 6.21, 15.09], [2.07, 4.14, 16.44], [-2.07, 4.14, 16.44], [0.0, 0.0, 18.04], [0.0, 4.14, 18.04], [0.0, 6.21, 19.64], [0.0, 2.07, 19.64], [2.07, 2.07, 20.99], [2.07, 6.21, 20.99], [2.07, 4.14, 22.34], [-2.07, 4.14, 22.34], [0.0, 0.0, 23.94], [0.0, 4.14, 23.94], [-0.0, 6.18, 25.57], [0.0, 2.1, 25.57], [-2.07, 6.21, 26.91], [2.07, 6.21, 26.91], [2.52, 4.14, 28.32], [-2.51, 4.14, 28.32], [0.0, 4.11, 28.74], [2.09, 4.16, 42.49], [0.02, 6.23, 42.85], [0.02, 6.23, 39.9], [2.09, 4.16, 39.78], [2.09, 4.17, 36.99], [0.02, 6.24, 36.99], [0.01, 6.23, 34.13], [2.08, 4.16, 34.13], [2.11, 4.16, 31.3], [-0.0, 6.23, 31.26], [-2.05, 4.16, 42.49], [0.02, 2.09, 42.85], [0.02, 2.09, 39.9], [-2.05, 4.16, 39.78], [-2.05, 4.17, 36.99], [0.02, 2.1, 36.99], [0.01, 2.1, 34.13], [-2.06, 4.16, 34.13], [-2.11, 4.16, 31.3], [-0.0, 2.09, 31.26]], "relaxed_positions_A": [[-0.0, 0.01, 7.55], [0.0, 5.82, 7.75], [-0.0, 2.47, 7.75], [-2.07, 6.21, 9.17], [2.07, 6.21, 9.17], [2.09, 4.14, 10.55], [-2.09, 4.14, 10.55], [0.0, 0.0, 12.14], [0.0, 4.14, 12.14], [0.0, 6.21, 13.75], [0.0, 2.07, 13.75], [2.07, 2.07, 15.09], [2.07, 6.21, 15.09], [2.07, 4.14, 16.44], [-2.07, 4.14, 16.44], [0.0, 0.0, 18.04], [0.0, 4.14, 18.04], [0.0, 6.21, 19.64], [0.0, 2.07, 19.64], [2.07, 2.07, 20.99], [2.07, 6.21, 20.99], [2.07, 4.14, 22.34], [-2.07, 4.14, 22.34], [0.0, 0.0, 23.94], [0.0, 4.14, 23.94], [0.0, 6.18, 25.54], [0.0, 2.1, 25.54], [-2.07, 6.21, 26.91], [2.07, 6.22, 26.91], [2.54, 4.15, 28.28], [-2.54, 4.15, 28.28], [0.0, 4.13, 28.81], [2.07, 4.15, 42.49], [0.0, 6.22, 42.85], [0.0, 6.22, 39.9], [2.07, 4.15, 39.78], [2.07, 4.15, 36.99], [0.0, 6.22, 36.99], [0.0, 6.2, 34.1], [2.09, 4.15, 34.13], [2.06, 4.14, 31.25], [0.0, 6.26, 31.24], [-2.07, 4.15, 42.49], [0.0, 2.08, 42.85], [0.0, 2.08, 39.9], [-2.07, 4.15, 39.78], [-2.07, 4.15, 36.99], [0.0, 2.08, 36.99], [0.0, 2.1, 34.1], [-2.08, 4.15, 34.13], [-2.06, 4.14, 31.25], [0.0, 2.02, 31.25]], "largest_force_eV_per_A": 0.036}, "notes_on_the_results": {"known_limit": "Against measurements of liquid metals on crystals with a gap, this method's works of separation did worse than predicting no change. They are those of ideal, clean faces, and can be many times the measured ones, above all on diamond, SiC and nitrides. ", "warnings": ["AlInAs₂'s bare levels, and so the dipole, are those of its partly filled plane, and may be far from a real surface's. So may the line-up, where the crystals hardly bond.", "Alone, the slab of AlInAs₂ has rearranged, moving an atom of In by 1.2 Å, much as in the joined cell. Its bare levels are that slab's, and the work is measured against it."]}, "run_times": ["structure search with the learned potential PET-MAD and D3 (52 atoms): 92 s on 16 vCPUs (Intel Xeon).", "r²SCAN+rVV10 potentials and edges of a bulk crystal in our DFT code (4 atoms): 4 s on 16 vCPUs (AMD EPYC).", "HSE06 band edges of a bulk crystal in our DFT code (4 atoms): 7 s on 16 vCPUs (AMD EPYC).", "r²SCAN+rVV10 relaxation of a slab in our DFT code, 3 runs (20 to 52 atoms): 40 to 152 s each on 16 vCPUs (AMD EPYC, Intel Xeon).", "r²SCAN+rVV10 single point of a slab in our DFT code, 3 runs (20 to 52 atoms): 24 to 152 s each on 16 vCPUs (AMD EPYC, Intel Xeon)."]}